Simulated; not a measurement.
{"series": "Guests at the Σ7 (321)[-111] symmetric tilt boundary of Ir (fcc)", "what_changes": "the guest", "about": "These values are gathered from the members' own records, and the series may have further members that aren't given here. A pair of members is compared in the methods that have both. The methods disagree on it if two put it in opposite orders, each by more than any stated margin, and it's otherwise too close to tell if one is within that margin. Signs are counted likewise. A percentage is null where the mean size is within the margin. Agreement between methods doesn't show that they're right.", "quantities": [{"quantity": "segregation energy, in eV: the guest's lowest form at the boundary less its lowest in the bulk, so negative where it's bound", "methods_and_checks": [{"for": ["H", "B", "C", "N", "O", "F", "Mg", "Al", "Si", "P", "S", "Cl", "Ti", "Cu", "Zn", "Mo", "Ru", "Ag", "Sn", "Ta", "W", "Th"], "about": "r²SCAN relaxations, from a learned potential's search, with the other methods as single points on those structures, scaled to their own lattices. They're at 0 K, with one guest in a small periodic cell. In our tests on 14 cases in metals, twice the area moved the lowest segregation energy by 0.04 eV on average (6% of the mean size, and at most 0.20 eV), and the change in the work of separation by 0.05 eV on average (5% of the mean size, and at most 0.39 eV). Harder searches on other potentials found a form over 0.05 eV lower, in the bulk or at the boundary, in none of 40 random cases, and on the faces in 1 of 40. This sort missed its lab check, of segregation energies in metals. Differences between guests' enthalpies in one metal were off by 0.43 eV, or 139% of their measured size. The median of three of our higher-energy boundaries stood for a polycrystal. Ours is the lowest site's energy at 0 K, while a measurement is made hot, and averages over many sites."}, {"for": ["Mn", "Co"], "about": "r²SCAN relaxations, from a learned potential's search, with the other methods as single points on those structures, scaled to their own lattices. They're at 0 K, with one guest in a small periodic cell. In our tests on 14 cases in metals, twice the area moved the lowest segregation energy by 0.04 eV on average (6% of the mean size, and at most 0.20 eV), and the change in the work of separation by 0.05 eV on average (5% of the mean size, and at most 0.39 eV). Harder searches on other potentials found a form over 0.05 eV lower, in the bulk or at the boundary, in none of 40 random cases, and on the faces in 1 of 40. This sort missed its lab check, of segregation energies in metals. Differences between guests' enthalpies in one metal were off by 0.43 eV, or 139% of their measured size. The median of three of our higher-energy boundaries stood for a polycrystal. Ours is the lowest site's energy at 0 K, while a measurement is made hot, and averages over many sites."}], "members": [{"member": "H", "r²SCAN": -0.75, "PBEsol": -0.71, "RPBE": -0.68}, {"member": "B", "r²SCAN": -1.63, "PBEsol": -1.86, "RPBE": -1.49}, {"member": "C", "r²SCAN": -1.45, "PBEsol": -1.38, "RPBE": -1.28}, {"member": "N", "r²SCAN": -1.08, "PBEsol": -1.25, "RPBE": -1.0}, {"member": "O", "r²SCAN": -1.12, "PBEsol": -1.32, "RPBE": -1.14}, {"member": "F", "r²SCAN": -1.66, "PBEsol": -1.64, "RPBE": -1.54}, {"member": "Mg", "r²SCAN": -0.17, "PBEsol": -0.19, "RPBE": -0.2}, {"member": "Al", "r²SCAN": -0.08, "PBEsol": -0.18, "RPBE": -0.13}, {"member": "Si", "r²SCAN": -0.91, "PBEsol": -0.96, "RPBE": -0.9}, {"member": "P", "r²SCAN": -2.0, "PBEsol": -1.94, "RPBE": -1.82}, {"member": "S", "r²SCAN": -2.04, "PBEsol": -2.03, "RPBE": -1.82}, {"member": "Cl", "r²SCAN": -2.24, "PBEsol": -2.19, "RPBE": -2.05}, {"member": "Ti", "r²SCAN": -0.03, "PBEsol": -0.04, "RPBE": -0.04}, {"member": "Mn", "r²SCAN": -0.06, "RPBE": -0.02}, {"member": "Co", "r²SCAN": -0.06, "RPBE": -0.05}, {"member": "Cu", "r²SCAN": -0.16, "PBEsol": -0.15, "RPBE": -0.15}, {"member": "Zn", "r²SCAN": -0.14, "PBEsol": -0.2, "RPBE": -0.17}, {"member": "Mo", "r²SCAN": -0.01, "PBEsol": -0.01, "RPBE": -0.01}, {"member": "Ru", "r²SCAN": -0.03, "PBEsol": -0.03, "RPBE": -0.03}, {"member": "Ag", "r²SCAN": -0.41, "PBEsol": -0.4, "RPBE": -0.4}, {"member": "Sn", "r²SCAN": -0.79, "PBEsol": -0.87, "RPBE": -0.8}, {"member": "Ta", "r²SCAN": -0.16, "PBEsol": -0.19, "RPBE": -0.16}, {"member": "W", "r²SCAN": -0.01, "PBEsol": 0.0, "RPBE": -0.01}, {"member": "Th", "r²SCAN": -2.26, "PBEsol": -2.19, "RPBE": -2.05}], "agreement": {"margin": 0.05, "all methods": {"on_each_member's_sign": {"agree": 18, "disagree": 0, "too_close_to_tell": 6}, "on_each_pair's_order": {"agree": 242, "disagree": 0, "too_close_to_tell": 34}}, "RPBE against r²SCAN": {"on_each_member's_sign": {"agree": 18, "disagree": 0, "too_close_to_tell": 6}, "on_each_pair's_order": {"agree": 243, "disagree": 0, "too_close_to_tell": 33}, "mean_difference": 0.0546, "mean_absolute_difference_as_percent_of_the_mean_size": 8.4, "mean_absolute_difference_in_changes_between_members_as_percent_of_their_mean_size": 10.4}, "PBEsol against r²SCAN": {"on_each_member's_sign": {"agree": 18, "disagree": 0, "too_close_to_tell": 4}, "on_each_pair's_order": {"agree": 208, "disagree": 0, "too_close_to_tell": 23}, "mean_difference": -0.0273, "mean_absolute_difference_as_percent_of_the_mean_size": 6.8, "mean_absolute_difference_in_changes_between_members_as_percent_of_their_mean_size": 9.8}}}, {"quantity": "change in the ideal work of separation, in eV for each guest, when the boundary is parted into two free faces, with the guest in its lowest form on or just under either face", "methods_and_checks": [{"for": ["H", "B", "C", "N", "O", "F", "Mg", "Al", "Si", "P", "S", "Cl", "Ti", "Cu", "Zn", "Mo", "Ru", "Ag", "Sn", "Ta", "W", "Th"], "about": "r²SCAN relaxations, from a learned potential's search, with the other methods as single points on those structures, scaled to their own lattices. They're at 0 K, with one guest in a small periodic cell. In our tests on 14 cases in metals, twice the area moved the lowest segregation energy by 0.04 eV on average (6% of the mean size, and at most 0.20 eV), and the change in the work of separation by 0.05 eV on average (5% of the mean size, and at most 0.39 eV). Harder searches on other potentials found a form over 0.05 eV lower, in the bulk or at the boundary, in none of 40 random cases, and on the faces in 1 of 40. This sort passed its lab check, of the sign of a guest's effect on cohesion in metals. Most of those measurements are loose, and the size of the change is unchecked."}, {"for": ["Mn", "Co"], "about": "r²SCAN relaxations, from a learned potential's search, with the other methods as single points on those structures, scaled to their own lattices. They're at 0 K, with one guest in a small periodic cell. In our tests on 14 cases in metals, twice the area moved the lowest segregation energy by 0.04 eV on average (6% of the mean size, and at most 0.20 eV), and the change in the work of separation by 0.05 eV on average (5% of the mean size, and at most 0.39 eV). Harder searches on other potentials found a form over 0.05 eV lower, in the bulk or at the boundary, in none of 40 random cases, and on the faces in 1 of 40. This sort passed its lab check, of the sign of a guest's effect on cohesion in metals. Most of those measurements are loose, and the size of the change is unchecked."}], "members": [{"member": "H", "r²SCAN": -1.16, "PBEsol": -1.05, "RPBE": -1.05}, {"member": "B", "r²SCAN": -0.24, "PBEsol": -0.01, "RPBE": -0.11}, {"member": "C", "r²SCAN": -1.16, "PBEsol": -1.13, "RPBE": -1.06}, {"member": "N", "r²SCAN": -2.15, "PBEsol": -2.17, "RPBE": -2.21}, {"member": "O", "r²SCAN": -3.26, "PBEsol": -3.38, "RPBE": -3.25}, {"member": "F", "r²SCAN": -3.55, "PBEsol": -3.77, "RPBE": -3.7}, {"member": "Mg", "r²SCAN": -1.45, "PBEsol": -1.72, "RPBE": -1.25}, {"member": "Al", "r²SCAN": -0.93, "PBEsol": -1.01, "RPBE": -0.71}, {"member": "Si", "r²SCAN": -1.12, "PBEsol": -1.13, "RPBE": -0.95}, {"member": "P", "r²SCAN": -1.84, "PBEsol": -1.83, "RPBE": -1.68}, {"member": "S", "r²SCAN": -3.1, "PBEsol": -2.91, "RPBE": -2.97}, {"member": "Cl", "r²SCAN": -4.73, "PBEsol": -4.49, "RPBE": -4.6}, {"member": "Ti", "r²SCAN": -0.34, "PBEsol": -0.33, "RPBE": -0.3}, {"member": "Mn", "r²SCAN": -0.87, "RPBE": -0.58}, {"member": "Co", "r²SCAN": -0.7, "RPBE": -0.46}, {"member": "Cu", "r²SCAN": -1.05, "PBEsol": -1.19, "RPBE": -1.04}, {"member": "Zn", "r²SCAN": -1.38, "PBEsol": -1.5, "RPBE": -1.32}, {"member": "Mo", "r²SCAN": -0.24, "PBEsol": -0.24, "RPBE": -0.23}, {"member": "Ru", "r²SCAN": -0.05, "PBEsol": -0.04, "RPBE": -0.04}, {"member": "Ag", "r²SCAN": -1.9, "PBEsol": -1.92, "RPBE": -1.9}, {"member": "Sn", "r²SCAN": -2.45, "PBEsol": -2.54, "RPBE": -2.28}, {"member": "Ta", "r²SCAN": -0.17, "PBEsol": -0.14, "RPBE": -0.16}, {"member": "W", "r²SCAN": -0.26, "PBEsol": -0.27, "RPBE": -0.25}, {"member": "Th", "r²SCAN": -3.18, "PBEsol": -3.15, "RPBE": -2.66}], "agreement": {"margin": 0.05, "all methods": {"on_each_member's_sign": {"agree": 22, "disagree": 0, "too_close_to_tell": 2}, "on_each_pair's_order": {"agree": 261, "disagree": 7, "too_close_to_tell": 8}}, "RPBE against r²SCAN": {"on_each_member's_sign": {"agree": 23, "disagree": 0, "too_close_to_tell": 1}, "on_each_pair's_order": {"agree": 263, "disagree": 3, "too_close_to_tell": 10}, "mean_difference": 0.105, "mean_absolute_difference_as_percent_of_the_mean_size": 7.9, "mean_absolute_difference_in_changes_between_members_as_percent_of_their_mean_size": 10.4}, "PBEsol against r²SCAN": {"on_each_member's_sign": {"agree": 20, "disagree": 0, "too_close_to_tell": 2}, "on_each_pair's_order": {"agree": 219, "disagree": 4, "too_close_to_tell": 8}, "mean_difference": -0.00955, "mean_absolute_difference_as_percent_of_the_mean_size": 5.6, "mean_absolute_difference_in_changes_between_members_as_percent_of_their_mean_size": 9.7}}}]}